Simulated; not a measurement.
{"material": "Pnma GeS(100) on P-3m1 SbTe(0001)", "family": "junctions of semiconductors and insulators", "design": {"substrate": "SbTe", "film": "GeS", "fit": 1}, "method": "Our DFT code. r²SCAN+rVV10 with PAW at 480 eV and a dipole correction, on two stoichiometric slabs that meet at one interface, in vacuum. A metal's slab is about 12 Å thick, and another's about 18 to 22 Å, or less in the densest crystals. The learned potential PET-MAD, with D3, thins the strained film, relaxes each slab's far face, and searches the placings of a few stored endings. It moves a magnetic metal, and some other magnets, only as a whole, and those thin as a usual metal does. For up to three pairs of endings, DFT then relaxes up to 6 Å on each side of the interface, with the rest of the film rigid, and the same atoms of each slab alone. The values are those of the pair with the highest work of separation less the cost of its two cuts, which is the potential's less what the bare slabs gain in DFT. Band edges are the unstrained bulk crystals' in HSE06, plus spin–orbit shifts from r²SCAN in VASP where an element is as heavy as Cu (in a magnet, only with Se, Br, Te or I). They are lined up by the atoms' potentials in each slab's middle, and followed to the interface along any field there. Where a metal's carriers enter r²SCAN's own bands, they are read just behind the relaxed atoms. The crystals were relaxed once beforehand in VASP's r²SCAN+rVV10, and PET-MAD ranked their faces.", "check_against_measurements": {"summary": "The valence offsets were compared with published measurements on 103 pairs, whatever face was measured, and the conduction offsets on 40, many of them derived from measured gaps. They were 0.91 and 0.93 eV off (root mean square). Half of the valence offsets were within 0.38 eV, but 19 missed by over 1 eV, and the worst by 3.9 eV. Sorted afterwards, those with a face that is said to be made neutral by a partly filled plane, or with a warning of a field, did no better than predicting no change, and those with a gap of over 6 eV were about 1.2 eV off. The work and the dipole are unchecked. About a fifth of the library was added after this comparison: most of its magnets, ordered alloys and semimetals, every crystal of over 24 atoms, and those with Pr, Nd or a noble gas.", "properties": {"valence offset": {"bar": "missed, with a mean error in a change of 0.92 eV, against a bar of 0.35 and 1.76 for predicting no change", "least_change_taken_as_resolved": "0.95 eV"}, "conduction offset": {"bar": "missed, with a mean error in a change of 0.70 eV, against a bar of 0.35 and 1.42 for predicting no change", "least_change_taken_as_resolved": "0.95 eV"}}}, "no_result": "The band edges of bulk SbTe couldn't be calculated, so no DFT was run on the interface. The electrons did not reach self-consistency.", "run_times": ["structure search with the learned potential PET-MAD and D3 (64 atoms): 100 s on 16 vCPUs (AMD EPYC).", "r²SCAN+rVV10 potentials and edges of a bulk crystal in our DFT code, 2 runs (8 to 12 atoms): 6 s each on 16 vCPUs (AMD EPYC, Intel Xeon).", "HSE06 band edges of a bulk crystal in our DFT code, 2 runs (8 to 12 atoms): 6 to 38 s each on 16 vCPUs (AMD EPYC)."]}